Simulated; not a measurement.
{"material": "amorphous Si₉₀Y₁₀ oxynitride with 8% N", "family": "silicate, aluminate and oxynitride glasses", "design": {"Al": 0, "Mg": 0, "Sr": 0, "La": 0, "Y": 10, "Sc": 0, "Ta": 0, "Ti": 0, "nitrogen": 8}, "nominal_atomic_percent": {"Si": 31.3, "Y": 3.48, "O": 60.0, "N": 5.22}, "method": "One small cell of this glass, which a learned potential quenched from the melt. r²SCAN in the DFT code relaxed the atoms without spin, in a cell whose volume the potential had set, and HSE06 was run on the result. A gap lies between a cell's highest filled and lowest empty levels at Γ, so tail and defect states count. The formation energy is from the elements' crystals and O₂ and N₂ molecules, with no correction. The quench is many orders of magnitude faster than any real melt's, and the glass has no hydrogen or pores, so a deposited film may be denser or lighter. This composition may crystallise, unmix or lose nitrogen when it is really melted.", "check_against_measurements": "None of these values has been checked against measurements.", "atoms_in_the_cell": {"N": 4, "O": 48, "Si": 24, "Y": 4}, "shows_crystalline_order": false, "formation_energy_ev_per_atom": -2.874, "r2scan_gap_ev": 4.18, "hse06_gap_ev": 5.118, "relaxation": {"converged": true, "steps": 8, "energy_change_ev": -0.076, "largest_force_left_ev_per_angstrom": 0.035}, "structure_from_the_learned_potential": {"cubic_cell_side_angstrom": 10.489, "positions_angstrom": {"N": [[10.13, 7.674, 3.638], [6.427, 6.196, 8.378], [4.49, 5.629, 6.366], [8.178, 0.508, 9.99]], "O": [[7.623, 6.658, 0.419], [3.755, 3.479, 7.776], [5.06, 7.472, 4.604], [3.999, 9.25, 2.288], [2.281, 9.914, 4.144], [10.279, 6.417, 5.926], [2.449, 6.879, 4.784], [1.952, 4.179, 9.474], [4.135, 4.5, 0.749], [8.602, 9.123, 1.52], [9.287, 8.749, 5.854], [2.057, 5.956, 0.716], [0.354, 0.598, 9.136], [3.965, 9.18, 10.146], [3.086, 0.056, 8.243], [8.76, 0.63, 4.724], [6.612, 2.014, 4.41], [6.89, 9.293, 5.047], [7.976, 0.057, 7.233], [4.387, 0.846, 3.807], [3.751, 6.019, 9.022], [0.4, 9.83, 2.223], [4.41, 8.142, 7.712], [4.365, 3.117, 5.245], [5.786, 10.245, 8.575], [1.587, 2.132, 7.614], [6.257, 3.498, 7.049], [2.462, 0.848, 1.888], [1.454, 4.654, 6.941], [0.008, 7.247, 1.186], [0.997, 10.065, 6.853], [4.932, 3.076, 2.699], [7.807, 8.517, 8.982], [0.641, 1.982, 3.256], [10.384, 1.549, 0.897], [9.013, 6.026, 8.946], [9.356, 3.01, 9.47], [9.372, 4.002, 6.478], [7.715, 6.797, 5.041], [6.218, 5.283, 2.181], [8.819, 3.062, 3.543], [5.183, 7.374, 0.974], [6.181, 9.873, 0.918], [0.55, 4.403, 4.428], [0.113, 4.408, 2.007], [7.786, 1.037, 2.23], [3.849, 5.411, 3.383], [6.942, 7.719, 2.828]], "Si": [[4.797, 3.92, 6.602], [0.839, 0.893, 2.035], [3.081, 5.214, 10.227], [9.252, 7.314, 5.018], [0.148, 4.806, 5.995], [1.52, 0.546, 7.978], [5.067, 2.256, 4.082], [7.648, 6.915, 9.254], [10.364, 3.407, 3.267], [3.964, 6.304, 4.862], [4.852, 6.533, 7.893], [6.597, 7.828, 4.398], [3.272, 10.474, 3.051], [7.715, 10.394, 1.069], [8.209, 9.984, 5.739], [4.309, 9.53, 8.6], [9.966, 8.47, 2.109], [8.004, 1.667, 3.709], [4.845, 8.967, 0.971], [4.757, 4.591, 2.249], [2.171, 3.576, 7.929], [9.676, 1.462, 9.906], [6.542, 6.758, 1.592], [7.42, 10.082, 8.7]], "Y": [[1.355, 6.161, 2.831], [10.445, 5.296, 10.482], [7.968, 4.178, 8.016], [1.226, 8.69, 5.352]]}}, "structure_relaxed_by_dft": {"cubic_cell_side_angstrom": 10.489, "positions_angstrom": {"N": [[10.139, 7.666, 3.641], [6.426, 6.184, 8.382], [4.484, 5.628, 6.359], [8.199, 0.517, 9.986]], "O": [[7.641, 6.68, 0.42], [3.751, 3.477, 7.756], [5.064, 7.461, 4.578], [4.019, 9.253, 2.285], [2.309, 9.885, 4.156], [10.272, 6.407, 5.929], [2.462, 6.89, 4.765], [1.961, 4.17, 9.468], [4.117, 4.519, 0.757], [8.619, 9.141, 1.509], [9.29, 8.747, 5.855], [2.03, 5.98, 0.676], [0.406, 0.622, 9.179], [3.962, 9.195, 10.135], [3.088, 0.061, 8.218], [8.748, 0.616, 4.725], [6.606, 2.021, 4.436], [6.892, 9.282, 5.062], [7.984, 0.066, 7.24], [4.388, 0.855, 3.796], [3.759, 6.022, 9.022], [0.413, 9.809, 2.242], [4.407, 8.149, 7.711], [4.345, 3.138, 5.214], [5.794, 10.241, 8.568], [1.563, 2.15, 7.592], [6.24, 3.489, 7.032], [2.45, 0.831, 1.9], [1.436, 4.667, 6.946], [10.479, 7.242, 1.193], [0.957, 10.108, 6.861], [4.972, 3.076, 2.675], [7.797, 8.516, 8.967], [0.64, 1.955, 3.284], [10.353, 1.535, 0.944], [9.006, 6.007, 8.955], [9.399, 3.026, 9.495], [9.354, 3.988, 6.484], [7.718, 6.798, 5.041], [6.216, 5.307, 2.166], [8.816, 3.052, 3.548], [5.189, 7.386, 0.954], [6.195, 9.871, 0.899], [0.535, 4.388, 4.44], [0.125, 4.378, 2.017], [7.765, 1.023, 2.252], [3.859, 5.382, 3.393], [6.946, 7.742, 2.822]], "Si": [[4.79, 3.916, 6.583], [0.832, 0.872, 2.058], [3.074, 5.217, 10.22], [9.256, 7.31, 5.023], [0.121, 4.792, 6.004], [1.522, 0.567, 7.977], [5.064, 2.265, 4.066], [7.651, 6.914, 9.245], [10.369, 3.383, 3.28], [3.966, 6.295, 4.851], [4.857, 6.537, 7.885], [6.603, 7.827, 4.398], [3.269, 10.466, 3.05], [7.719, 10.404, 1.065], [8.209, 9.975, 5.754], [4.311, 9.545, 8.595], [9.961, 8.472, 2.114], [7.992, 1.664, 3.722], [4.849, 8.973, 0.953], [4.768, 4.591, 2.24], [2.167, 3.584, 7.914], [9.707, 1.474, 9.924], [6.545, 6.78, 1.584], [7.423, 10.08, 8.705]], "Y": [[1.347, 6.167, 2.821], [10.43, 5.275, 10.476], [7.936, 4.16, 8.027], [1.246, 8.692, 5.399]]}}, "run_times": ["a learned potential's quench at 7 K/ps in LAMMPS, 4 melts to a run, 4 runs (400 to 402 atoms): 3,418 to 4,530 s each on 4 vCPUs (AMD EPYC).", "a learned potential's quench of 6 small cells in LAMMPS (78 atoms): 182 s on 4 vCPUs (AMD EPYC).", "r²SCAN relaxation, 6 runs (78 to 83 atoms): 40 to 63 s each on 16 vCPUs (Intel Xeon).", "r²SCAN single point, 6 runs (78 to 83 atoms): 9 to 16 s each on 16 vCPUs (Intel Xeon).", "HSE06 single point, 6 runs (78 to 83 atoms): 21 to 36 s each on 16 vCPUs (Intel Xeon)."]}